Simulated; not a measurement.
{"material": "P2₁/c Co₂Al₉(101) on R-3m Bi₂Se₃(0001)", "family": "metals on semiconductors and insulators", "design": {"substrate": "Bi2Se3", "film": "Co2Al9", "fit": 1}, "method": "One abrupt interface between two stoichiometric slabs in vacuum, at 0 K, with the film strained to the substrate. Indices are on the axes of each space group's standard setting. Each crystal was relaxed beforehand in r²SCAN+rVV10 in VASP. The learned potential PET-MAD ranked its faces and endings, and with D3 chose the arrangement, and but for magnetic metals and some other magnets set the film's thinning and inner displacements and each slab's far face, which DFT holds as they are. r²SCAN+rVV10 in our DFT code (PAW, 480 eV, dipole correction) relaxed up to 6 Å on each side of the interface, and the same atoms of each slab alone, for up to three pairs of endings. The values are those of the pair with the highest work of separation less the cost of its two cuts, which is the potential's less what the bare slabs gain in DFT. That pair's bare film is then compared, by its shape, with a table, made once beforehand, of the substrates that this library's calculations relaxed for the same cut of its face. Here the most like of them lies clearly above the lowest in a cell that tiles this one, of those with no more paired anions. So the film is also started from that lowest slab, strained to fit, and relaxed and run in the same way as the search's. It ends 0.28 J/m² lower, so the work of separation, the film's bare levels and the dipole are that film's. Band edges are those of the unstrained bulk crystals in HSE06, plus any spin–orbit shift, lined up by the atoms' potentials in each slab's middle, and followed to the interface along any field there. The spin–orbit shifts of Bi₂Se₃ are HSE06's own, on that build. They're how far the whole zone's edges move, against the mean potential, when the coupling is turned on.", "check_against_measurements": {"summary": "The barriers were compared with published measurements on 249 pairs, whatever face was measured and with a pair's two barriers related by its measured gap, and were 0.45 eV off for electrons and 0.53 for holes (root mean square), with the largest misses on wide gaps. Their differences between two substrates under one metal beat predicting none, though for electrons only narrowly without the gaps of over 5 eV, but those between two metals on one substrate didn't: they were 0.44 eV off against 0.38, though 70% of those measured at 0.2 eV or more had the right sign. The works were compared with those of 62 pairs, mostly from liquid drops on ceramics or glass and then raised by 28% (the median by which the solid metals' calculated surface energies exceed their liquids' measured surface tensions), and were 0.76 J/m² too high on average, most of all on nitrides, SiC and diamond, and their differences were worse than predicting none (1.04 against 0.54 J/m²). The dipole is unchecked. Where two metals' barriers were calculated to differ by 0.65 eV or more, the measured difference was typically a third of that, so a ranking of metals is the calculation's, and may not hold in real contacts. The 25 electron barriers that were calculated at 0.6 eV or less, with 1.5 eV or more for holes, were 0.5 eV too low on average. About a fifth of the library was added after this comparison: most of its magnets, ordered alloys and semimetals, every crystal of over 24 atoms, and those with Pr, Nd or a noble gas. Eleven electron barriers with those metals, seven of them Cr's, were then 0.77 eV off, or 0.43 without Cr on BN, which was 2.2 eV too low. Three more were stopped unfinished.", "properties": {"electron barrier": {"bar": "missed, with an error in a change of substrate of 0.63 eV, against a bar of 0.40 and 1.31 for predicting no change", "least_change_taken_as_resolved": "0.65 eV"}, "hole barrier": {"bar": "missed, with an error in a change of substrate of 0.80 eV, against a bar of 0.40 and 1.71 for predicting no change", "least_change_taken_as_resolved": "0.8 eV"}}, "failed": {"a barrier's change between two metals on one substrate": "an error of 0.44 eV, against a bar of 0.40 and 0.38 for predicting no change", "work of separation": "an error in a change of 1.04 J/m², against a bar of 0.45 and 0.54 for predicting no change"}}, "known_limit": "Against measurements of liquid metals on crystals with a gap, this method's works of separation did worse than predicting no change. They are those of ideal, clean faces, and can be many times the measured ones, above all on diamond, SiC and nitrides. Our DFT code often warns that a k-mesh, which is shifted off Γ, lacks the crystal's symmetry. For 107 bulk crystals with that warning, the HSE06 gaps were within 0.1 eV of VASP's. Its effect on the slabs is untested.", "warnings": ["Nothing tests how far the two crystals would react in time, or whether this interface could be grown. Other faces, endings or oxygen contents can give very different values."], "caution": "Some of these results are doubtful; see the notes after them.", "substrate": {"formula": "Bi2Se3", "space_group": "R-3m", "lattice_lengths_A": [4.148, 4.148, 29.205], "face": "(0001)", "cells_in_the_ending": 1, "outer_planes_before_relaxing": "Se, Bi at 1.6 Å", "on_the_relaxed_bare_face": "each element's outermost atom lies at a depth of 0.0 Å for Se and 1.5 Å for Bi", "hse06_gap_eV": null, "r2scan_rvv10_gap_without_spin_orbit_coupling_eV": 0.57, "spin_orbit_coupling_included": true, "bare_ionisation_energy_eV": null, "bare_electron_affinity_eV": null}, "film": {"formula": "Co2Al9", "space_group": "P2_1/c", "lattice_lengths_A": [6.127, 6.216, 8.448], "face": "(101)", "cells_in_the_ending": 1, "outer_planes_before_relaxing": "Co, Al at 0.5 Å, CoAl at 1.0 Å, Al₂ at 1.3 Å", "on_the_relaxed_bare_face": "each element's outermost atom lies at a depth of 0.0 Å for Al and 0.4 Å for Co", "note": "The lattice lengths are the unstrained crystal's, and the bare levels the strained film's.", "bare_work_function_eV": 4.28}, "fit": "2 cells of Co₂Al₉(101) on 9 of Bi₂Se₃(0001), with [010] along [1-210], in 134.1 Å² and 245 atoms; the film is strained by +0.1% and −0.9% in the plane and +0.4% along its normal", "values": {"electron_barrier_eV": null, "hole_barrier_eV": null, "work_of_separation_J_per_m2": 0.92, "shortest_distance_across_A": 2.34, "interface_dipole_eV": null}, "standard_errors": {"electron_barrier_eV": null, "hole_barrier_eV": null, "interface_dipole_eV": null}, "definitions": {"electron_barrier_eV": "The substrate's conduction edge less the Fermi level.", "hole_barrier_eV": "The Fermi level less the substrate's valence edge.", "work_of_separation_J_per_m2": "The energy to part the interface into two relaxed slabs, with the film still strained.", "shortest_distance_across_A": "The shortest distance between an atom of the substrate and one of the film.", "interface_dipole_eV": "How far joining raises the film's levels against the substrate's, from where a common vacuum level puts them.", "standard_errors": "Rough allowances for tied endings, a field in a slab, charge in r²SCAN's bands or a semimetal's gap on the k-mesh. They aren't statistical, and leave out the method's own error."}, "search": ["the learned potential PET-MAD, with D3's dispersion, relaxed 48 placings of 3 pairs of endings, and has a work of separation of 1.30 J/m² for this one, against its own bare slabs", "Bi₂Se₃ ends, before relaxing and in one cell of its face, in Se, Bi at 1.6 Å", "Co₂Al₉ ends, before relaxing and in one cell of its face, in Co, Al at 0.5 Å, CoAl at 1.0 Å, Al₂ at 1.3 Å"], "other_endings": null, "bonding": "shortest distance across 2.34 Å (Co–Se, the film's atom first); contacts within 1.17 times their covalent radii and 0.7 Å of both atoms' shortest: Co–Se 5.2 per nm² at 2.34–2.57 Å, Al–Se 6.0 per nm² at 2.40–2.67 Å, Co–Bi 2.2 per nm² at 2.55–3.02 Å, Al–Bi 0.7 per nm² at 2.96 Å", "structure": {"cell_A": [[12.443, 0.0, 0.0], [-6.221, 10.776, 0.0], [0.0, 0.0, 53.76]], "symbols": "Se Bi Se Bi Se Se Bi Se Bi Se Se Bi Se Bi Se Se Bi Se Bi Se Se Bi Se Bi Se Se Bi Se Bi Se Se Bi Se Bi Se Se Bi Se Bi Se Se Bi Se Bi Se Se Bi Se Bi Se Se Bi Se Bi Se Se Bi Se Bi Se Se Bi Se Bi Se Se Bi Se Bi Se Se Bi Se Bi Se Se Bi Se Bi Se Se Bi Se Bi Se Se Bi Se Bi Se Se Bi Se Bi Se Se Bi Se Bi Se Se Bi Se Bi Se Se Bi Se Bi Se Se Bi Se Bi Se Se Bi Se Bi Se Se Bi Se Bi Se Se Bi Se Bi Se Se Bi Se Bi Se Al Al Al Al Al Al Al Al Co Al Co Al Al Al Al Al Al Al Al Co Al Co Al Al Al Al Al Al Al Al Co Al Co Al Al Al Al Al Al Al Al Co Al Co Al Al Al Al Al Al Al Al Co Al Co Al Al Al Al Al Al Al Al Co Al Co Al Al Al Al Al Al Al Al Co Al Co Al Al Al Al Al Al Al Al Co Al Co Al Al Al Al Al Al Al Al Co Al Co Al Al Al Al Al Al Al Al Co Al Co", "substrate_atoms": 135, "positions_from_the_learned_potential_A": [[2.08, 3.6, 7.18], [2.08, 1.2, 8.72], [0.01, 2.4, 10.66], [-0.0, 0.0, 12.58], [2.07, 1.2, 14.13], [-0.0, 2.39, 16.88], [-0.0, 0.0, 18.44], [2.07, 1.2, 20.38], [-0.0, 2.39, 22.31], [0.0, 0.0, 23.87], [2.07, 1.2, 26.62], [-0.0, 2.39, 28.17], [6.18, 10.72, 30.17], [-4.36, 10.63, 33.36], [1.28, 2.96, 33.59], [0.01, 7.19, 7.18], [0.01, 4.8, 8.72], [-2.07, 5.99, 10.66], [-2.07, 3.59, 12.58], [0.0, 4.79, 14.13], [-2.07, 5.99, 16.88], [-2.07, 3.59, 18.44], [-0.0, 4.79, 20.38], [-2.07, 5.99, 22.31], [-2.07, 3.59, 23.87], [-0.0, 4.79, 26.62], [-2.07, 5.99, 28.17], [10.3, 3.58, 30.25], [0.06, 4.72, 31.76], [-1.76, 5.87, 33.62], [4.16, 0.01, 7.18], [-2.07, 8.39, 8.72], [-4.14, 9.58, 10.66], [-4.15, 7.18, 12.58], [-2.07, 8.38, 14.13], [-4.15, 9.58, 16.88], [-4.15, 7.18, 18.44], [-2.07, 8.38, 20.38], [-4.15, 9.58, 22.31], [-4.15, 7.18, 23.87], [-2.07, 8.38, 26.62], [-4.15, 9.58, 28.17], [-4.05, 7.15, 30.26], [-2.11, 8.46, 31.96], [-3.91, 8.28, 34.88], [6.23, 3.6, 7.18], [6.23, 1.2, 8.72], [4.15, 2.4, 10.66], [4.15, 0.0, 12.58], [6.22, 1.2, 14.13], [4.15, 2.39, 16.88], [4.15, 0.0, 18.44], [6.22, 1.2, 20.38], [4.15, 2.39, 22.31], [4.15, 0.0, 23.87], [6.22, 1.2, 26.62], [4.15, 2.39, 28.17], [4.18, 0.0, 30.2], [6.31, 1.21, 31.76], [4.42, 2.12, 33.77], [4.16, 7.19, 7.18], [4.15, 4.8, 8.72], [2.08, 5.99, 10.66], [2.07, 3.59, 12.58], [4.15, 4.79, 14.13], [2.07, 5.99, 16.88], [2.07, 3.59, 18.44], [4.15, 4.79, 20.38], [2.07, 5.99, 22.31], [2.07, 3.59, 23.87], [4.15, 4.79, 26.62], [2.07, 5.99, 28.17], [2.1, 3.57, 29.99], [4.08, 4.78, 31.92], [2.05, 6.16, 33.45], [8.3, 0.01, 7.18], [2.08, 8.39, 8.72], [0.01, 9.58, 10.66], [-0.0, 7.18, 12.58], [2.07, 8.38, 14.13], [-0.0, 9.58, 16.88], [-0.0, 7.18, 18.44], [2.07, 8.38, 20.38], [-0.0, 9.58, 22.31], [0.0, 7.18, 23.87], [2.07, 8.38, 26.62], [-0.0, 9.58, 28.17], [-0.12, 7.25, 30.12], [2.04, 8.45, 31.84], [0.12, 9.78, 33.59], [-2.07, 3.6, 7.18], [10.38, 1.2, 8.72], [8.3, 2.4, 10.66], [8.3, 0.0, 12.58], [10.37, 1.2, 14.13], [8.3, 2.39, 16.88], [8.3, 0.0, 18.44], [10.37, 1.2, 20.38], [8.3, 2.39, 22.31], [8.3, 0.0, 23.87], [10.37, 1.2, 26.62], [8.3, 2.39, 28.17], [8.35, 0.05, 30.05], [10.89, 1.17, 33.05], [8.53, 2.52, 34.21], [-4.14, 7.19, 7.18], [8.3, 4.8, 8.72], [6.23, 5.99, 10.66], [6.22, 3.59, 12.58], [8.3, 4.79, 14.13], [6.22, 5.99, 16.88], [6.22, 3.59, 18.44], [8.3, 4.79, 20.38], [6.22, 5.99, 22.31], [6.22, 3.59, 23.87], [8.3, 4.79, 26.62], [6.22, 5.99, 28.17], [6.24, 3.68, 30.16], [8.46, 4.67, 32.21], [6.01, 5.79, 33.75], [0.01, 0.01, 7.18], [6.23, 8.39, 8.72], [4.15, 9.58, 10.66], [4.15, 7.18, 12.58], [6.22, 8.38, 14.13], [4.15, 9.58, 16.88], [4.15, 7.18, 18.44], [6.22, 8.38, 20.38], [4.15, 9.58, 22.31], [4.15, 7.18, 23.87], [6.22, 8.38, 26.62], [4.15, 9.58, 28.17], [4.09, 7.06, 30.16], [6.34, 8.56, 31.89], [4.03, 9.32, 33.56], [7.19, 1.97, 46.58], [-0.3, 4.4, 46.27], [1.78, 9.49, 46.16], [9.58, 0.82, 45.98], [0.33, 6.96, 45.9], [4.35, 8.73, 45.57], [3.07, 3.48, 45.68], [3.81, 6.07, 45.43], [-1.07, 2.36, 45.35], [12.05, 0.19, 45.01], [0.28, 8.84, 44.43], [1.49, 5.17, 44.25], [2.4, 7.79, 43.93], [7.12, 2.41, 43.91], [5.09, 4.2, 43.65], [1.98, 10.52, 43.6], [10.28, 1.5, 43.33], [5.55, 6.89, 43.27], [4.63, 9.54, 42.98], [3.42, 5.86, 42.93], [2.71, 3.7, 42.39], [8.2, 1.54, 41.97], [0.78, 8.71, 41.92], [6.05, 0.54, 41.6], [1.39, 5.93, 41.58], [3.41, 7.69, 41.31], [6.52, 3.18, 41.24], [4.52, 4.96, 40.96], [2.94, 10.35, 40.91], [10.11, 2.17, 40.59], [5.09, 9.36, 40.58], [5.81, 7.19, 40.09], [0.32, 4.99, 39.62], [7.73, 1.34, 39.52], [2.48, 4.02, 39.28], [0.92, 9.39, 39.13], [11.3, 0.37, 38.98], [1.97, 6.64, 38.83], [3.92, 8.45, 38.71], [-0.65, 3.03, 38.6], [4.57, 5.75, 38.3], [9.61, 2.02, 38.1], [2.75, 10.62, 37.55], [2.03, 8.46, 37.2], [0.74, 4.85, 37.16], [-0.09, 7.44, 36.77], [7.45, 2.07, 36.86], [3.47, 3.97, 36.65], [0.55, 10.02, 36.09], [11.04, 1.29, 36.42], [2.63, 6.44, 35.95], [4.09, 8.62, 35.95], [5.0, 5.69, 35.93], [-0.35, 3.49, 35.24], [6.52, 1.4, 34.75], [0.97, 1.97, 46.58], [5.92, 4.4, 46.27], [-4.44, 9.49, 46.16], [3.36, 0.82, 45.98], [6.56, 6.96, 45.9], [-1.87, 8.73, 45.57], [9.29, 3.48, 45.68], [-2.41, 6.07, 45.43], [5.15, 2.36, 45.35], [5.83, 0.19, 45.01], [6.51, 8.84, 44.43], [7.72, 5.17, 44.25], [-3.82, 7.79, 43.93], [0.89, 2.41, 43.91], [-1.13, 4.2, 43.65], [-4.24, 10.52, 43.6], [4.06, 1.5, 43.33], [-0.67, 6.89, 43.27], [-1.6, 9.54, 42.98], [-2.8, 5.86, 42.93], [8.93, 3.7, 42.39], [1.98, 1.54, 41.97], [7.0, 8.71, 41.92], [-0.17, 0.54, 41.6], [7.61, 5.93, 41.58], [-2.81, 7.69, 41.31], [0.29, 3.18, 41.24], [-1.7, 4.96, 40.96], [-3.28, 10.35, 40.91], [3.9, 2.18, 40.6], [-1.13, 9.35, 40.56], [-0.39, 7.19, 40.06], [6.54, 5.01, 39.63], [1.51, 1.4, 39.54], [8.68, 3.98, 39.24], [-5.32, 9.41, 39.19], [5.11, 0.4, 38.98], [8.22, 6.65, 38.95], [-2.26, 8.43, 38.69], [5.55, 3.07, 38.6], [-1.6, 5.63, 38.28], [3.44, 2.07, 38.11], [-3.52, 10.7, 37.69], [-4.19, 8.51, 37.27], [6.94, 4.86, 37.19], [6.18, 7.47, 37.02], [1.37, 2.11, 36.83], [9.58, 3.78, 36.44], [6.58, 10.05, 36.29], [4.7, 1.14, 36.32], [-3.35, 6.4, 36.43], [-2.03, 9.19, 36.12], [-1.28, 5.49, 35.87], [5.79, 3.65, 35.12], [0.24, 1.19, 34.84]], "relaxed_positions_A": [[2.08, 3.6, 7.18], [2.08, 1.2, 8.72], [0.01, 2.4, 10.66], [0.0, 0.0, 12.58], [2.07, 1.2, 14.13], [0.0, 2.39, 16.88], [0.0, 0.0, 18.44], [2.07, 1.2, 20.38], [0.0, 2.39, 22.31], [0.0, 0.0, 23.87], [2.07, 1.2, 26.62], [0.0, 2.39, 28.17], [6.23, 10.71, 30.2], [-3.78, 10.9, 34.22], [1.0, 2.82, 33.33], [0.01, 7.19, 7.18], [0.01, 4.8, 8.72], [-2.07, 5.99, 10.66], [-2.07, 3.59, 12.58], [0.0, 4.79, 14.13], [-2.07, 5.99, 16.88], [-2.07, 3.59, 18.44], [0.0, 4.79, 20.38], [-2.07, 5.99, 22.31], [-2.07, 3.59, 23.87], [0.0, 4.79, 26.62], [-2.07, 5.99, 28.17], [10.3, 3.59, 30.19], [-0.05, 4.91, 31.69], [-1.82, 5.94, 33.66], [4.16, 0.01, 7.18], [-2.07, 8.39, 8.72], [-4.14, 9.58, 10.66], [-4.15, 7.18, 12.58], [-2.07, 8.38, 14.13], [-4.15, 9.58, 16.88], [-4.15, 7.18, 18.44], [-2.07, 8.38, 20.38], [-4.15, 9.58, 22.31], [-4.15, 7.18, 23.87], [-2.07, 8.38, 26.62], [-4.15, 9.58, 28.17], [-4.1, 7.06, 30.13], [-2.67, 8.78, 32.1], [-4.4, 8.08, 34.95], [6.23, 3.6, 7.18], [6.23, 1.2, 8.72], [4.15, 2.4, 10.66], [4.15, 0.0, 12.58], [6.22, 1.2, 14.13], [4.15, 2.39, 16.88], [4.15, 0.0, 18.44], [6.22, 1.2, 20.38], [4.15, 2.39, 22.31], [4.15, 0.0, 23.87], [6.22, 1.2, 26.62], [4.15, 2.39, 28.17], [4.16, 0.02, 30.22], [6.35, 1.17, 31.79], [4.4, 2.23, 33.56], [4.16, 7.19, 7.18], [4.15, 4.8, 8.72], [2.08, 5.99, 10.66], [2.07, 3.59, 12.58], [4.15, 4.79, 14.13], [2.07, 5.99, 16.88], [2.07, 3.59, 18.44], [4.15, 4.79, 20.38], [2.07, 5.99, 22.31], [2.07, 3.59, 23.87], [4.15, 4.79, 26.62], [2.07, 5.99, 28.17], [2.06, 3.58, 29.95], [4.06, 4.81, 31.88], [1.98, 6.13, 33.45], [8.3, 0.01, 7.18], [2.08, 8.39, 8.72], [0.01, 9.58, 10.66], [0.0, 7.18, 12.58], [2.07, 8.38, 14.13], [0.0, 9.58, 16.88], [0.0, 7.18, 18.44], [2.07, 8.38, 20.38], [0.0, 9.58, 22.31], [0.0, 7.18, 23.87], [2.07, 8.38, 26.62], [0.0, 9.58, 28.17], [-0.05, 7.24, 30.04], [2.02, 8.46, 31.92], [0.11, 9.83, 33.67], [-2.07, 3.6, 7.18], [10.38, 1.2, 8.72], [8.3, 2.4, 10.66], [8.3, 0.0, 12.58], [10.37, 1.2, 14.13], [8.3, 2.39, 16.88], [8.3, 0.0, 18.44], [10.37, 1.2, 20.38], [8.3, 2.39, 22.31], [8.3, 0.0, 23.87], [10.37, 1.2, 26.62], [8.3, 2.39, 28.17], [8.38, 0.02, 30.05], [11.0, 1.03, 33.09], [8.46, 2.43, 34.19], [-4.14, 7.19, 7.18], [8.3, 4.8, 8.72], [6.23, 5.99, 10.66], [6.22, 3.59, 12.58], [8.3, 4.79, 14.13], [6.22, 5.99, 16.88], [6.22, 3.59, 18.44], [8.3, 4.79, 20.38], [6.22, 5.99, 22.31], [6.22, 3.59, 23.87], [8.3, 4.79, 26.62], [6.22, 5.99, 28.17], [6.21, 3.67, 30.13], [8.48, 4.61, 32.33], [5.97, 5.68, 33.75], [0.01, 0.01, 7.18], [6.23, 8.39, 8.72], [4.15, 9.58, 10.66], [4.15, 7.18, 12.58], [6.22, 8.38, 14.13], [4.15, 9.58, 16.88], [4.15, 7.18, 18.44], [6.22, 8.38, 20.38], [4.15, 9.58, 22.31], [4.15, 7.18, 23.87], [6.22, 8.38, 26.62], [4.15, 9.58, 28.17], [4.11, 7.13, 30.16], [6.62, 8.53, 31.81], [4.14, 9.16, 33.57], [7.15, 1.98, 46.65], [-0.34, 4.42, 46.34], [1.73, 9.51, 46.23], [9.54, 0.84, 46.05], [0.29, 6.98, 45.97], [4.31, 8.75, 45.64], [3.03, 3.49, 45.75], [3.77, 6.08, 45.51], [-1.12, 2.38, 45.42], [12.01, 0.21, 45.08], [0.24, 8.86, 44.5], [1.45, 5.19, 44.32], [2.36, 7.81, 44.0], [7.07, 2.43, 43.98], [5.05, 4.22, 43.73], [1.94, 10.54, 43.67], [10.24, 1.52, 43.4], [5.51, 6.9, 43.35], [4.58, 9.56, 43.05], [3.37, 5.88, 43.0], [2.67, 3.72, 42.47], [8.15, 1.55, 42.04], [0.73, 8.73, 42.0], [6.01, 0.56, 41.68], [1.34, 5.94, 41.65], [3.37, 7.71, 41.39], [6.47, 3.2, 41.32], [4.47, 4.98, 41.04], [2.89, 10.37, 40.98], [10.05, 2.17, 40.67], [5.05, 9.36, 40.66], [5.76, 7.2, 40.12], [0.27, 5.01, 39.7], [7.68, 1.35, 39.57], [2.44, 4.03, 39.32], [0.9, 9.39, 39.22], [11.26, 0.37, 39.0], [1.91, 6.64, 38.85], [3.88, 8.48, 38.73], [-0.75, 3.07, 38.68], [4.51, 5.75, 38.33], [9.55, 2.02, 38.16], [2.7, 10.62, 37.57], [1.95, 8.46, 37.25], [0.66, 4.85, 37.2], [-0.18, 7.45, 36.68], [7.43, 2.11, 36.86], [3.42, 3.98, 36.68], [0.42, 10.05, 36.22], [10.97, 1.38, 36.44], [2.55, 6.42, 35.99], [4.01, 8.53, 35.94], [4.93, 5.69, 35.96], [-0.32, 3.52, 35.21], [6.4, 1.36, 34.81], [0.93, 1.98, 46.65], [5.88, 4.42, 46.34], [-4.49, 9.51, 46.23], [3.32, 0.84, 46.05], [6.51, 6.98, 45.97], [-1.91, 8.75, 45.64], [9.25, 3.49, 45.75], [-2.45, 6.08, 45.51], [5.1, 2.38, 45.42], [5.79, 0.21, 45.08], [6.46, 8.86, 44.5], [7.67, 5.19, 44.32], [-3.86, 7.81, 44.0], [0.85, 2.43, 43.98], [-1.17, 4.22, 43.73], [-4.28, 10.54, 43.67], [4.02, 1.52, 43.4], [-0.72, 6.9, 43.35], [-1.64, 9.56, 43.05], [-2.85, 5.88, 43.0], [8.89, 3.72, 42.47], [1.93, 1.55, 42.04], [6.95, 8.73, 42.0], [-0.22, 0.56, 41.68], [7.56, 5.94, 41.65], [-2.86, 7.71, 41.39], [0.25, 3.2, 41.32], [-1.75, 4.98, 41.04], [-3.33, 10.37, 40.98], [3.85, 2.19, 40.67], [-1.17, 9.36, 40.64], [-0.44, 7.2, 40.1], [6.49, 5.01, 39.71], [1.46, 1.42, 39.62], [8.64, 3.99, 39.28], [-5.35, 9.42, 39.29], [5.05, 0.38, 39.0], [8.19, 6.64, 38.97], [-2.27, 8.46, 38.7], [5.5, 3.07, 38.66], [-1.62, 5.7, 38.31], [3.37, 2.07, 38.19], [-3.6, 10.7, 37.73], [-4.25, 8.51, 37.36], [6.89, 4.87, 37.23], [6.11, 7.45, 37.06], [1.28, 2.15, 36.95], [9.58, 3.82, 36.53], [6.39, 10.08, 36.56], [4.65, 1.18, 36.39], [-3.34, 6.46, 36.4], [-2.22, 9.16, 36.05], [-1.32, 5.47, 35.89], [5.7, 3.6, 35.2], [0.26, 1.18, 34.99]], "largest_force_eV_per_A": 0.079}, "notes_on_the_results": {"warnings": ["Over the whole zone, and with spin–orbit coupling, HSE06 leaves Bi₂Se₃ next to no gap, so it has no band edges to line up.", "The Fermi level has reached r²SCAN's own conduction band, whose carriers hold it back, so the barriers are less sure. The edges are read just behind the relaxed atoms.", "The joined cell has rearranged, moving an atom of Bi in Bi₂Se₃ by 2.5 Å, and another search could end elsewhere.", "The crystals have begun to react or mix, and the values include that. These atoms have lost at least half of their shortest bonds to their own crystal, and are bonded to the other: 1 Bi of Bi₂Se₃ (from Se to Co).", "Alone, the slab of Co₂Al₉ has rearranged, moving an atom of Co by 2.3 Å. Its bare levels are that slab's, and the work is measured against it.", "The joined cell is the search's own, and wasn't started again from the lower bare film, so it may not be the lowest. A lower one would have a higher work, and could have another line-up and dipole.", "The comparison with measurements had each search's own bare slabs and joined cell, so it doesn't test a work that is found this way."], "why_null": "Values of electron_barrier_eV, hole_barrier_eV, interface_dipole_eV, other_endings, hse06_gap_eV, bare_ionisation_energy_eV and bare_electron_affinity_eV that aren't known to be sound are left out."}, "run_times": ["structure search with the learned potential PET-MAD and D3 (245 atoms): 884 s on 16 vCPUs (AMD EPYC).", "r²SCAN+rVV10 potentials and edges of a bulk crystal in our DFT code (5 atoms): 10 s on 16 vCPUs (Intel Xeon).", "HSE06 band edges of a bulk crystal in our DFT code (5 atoms): 9 s on 16 vCPUs (AMD EPYC).", "r²SCAN+rVV10 relaxation of a slab in our DFT code, 7 runs (110 to 245 atoms): 105 to 4,340 s each on 16 vCPUs (AMD EPYC, Intel Xeon).", "r²SCAN+rVV10 single point of a slab in our DFT code, 4 runs (135 to 245 atoms): 289 to 1,108 s each on 60 vCPUs (AMD EPYC, Intel Xeon).", "r²SCAN+rVV10 single point of a slab in our DFT code, 3 runs (110 atoms): 157 to 185 s each on 16 vCPUs (Intel Xeon).", "r²SCAN+rVV10 relaxation of the film that starts from the table's slab in our DFT code (110 atoms): 166 s on 16 vCPUs (Intel Xeon).", "r²SCAN+rVV10 single point of the film that starts from the table's slab in our DFT code (110 atoms): 127 s on 16 vCPUs (Intel Xeon).", "HSE06 band edges of Bi₂Se₃, at listed points and over the zone, in our DFT code (5 atoms): 15 s on 16 vCPUs (AMD EPYC).", "HSE06 band edges of Bi₂Se₃ over the zone, without and with spin–orbit coupling, each started from r²SCAN, in our DFT code (5 atoms): 351 s on 16 vCPUs (Intel Xeon)."]}